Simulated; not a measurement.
{"series": "Core-level shifts of the host's atoms around an interstitial guest next to Si on a site of Hf in hafnon, HfSiO₄", "what_changes": "the guest and the charge, and with them at times the shape or the kind of site", "about": "These values are gathered from the members' own records, and the series may have further members that aren't given here. A pair of members is compared in the methods that have both. The methods disagree on it if two put it in opposite orders, each by more than any stated margin, and it's otherwise too close to tell if one is within that margin. Signs are counted likewise. A percentage is null where the mean size is within the margin. Agreement between methods doesn't show that they're right.", "quantities": [{"quantity": "the Si 2p shift of the defect's own Si, or else of the one whose bonds it changes most, or if our count of bonds finds none, of the one within 5.5 Å that has the largest initial-state shift, against its own site in the perfect crystal (or, if it's on none, the mean of the sites), in eV", "methods_and_checks": ["Each is a ΔSCF shift in VASP, with a whole core hole, on r²SCAN's structure in a cell of 180 sites, and is positive for a higher binding energy. A small v is a vacancy. This method missed its lab check: r²SCAN's shifts of hosts' atoms were a mean 56% off those measured for the same bonds at surfaces, at interfaces and in films, mostly too large at charged defects and too small at neutral ones, and its shifts of guests were 89% off. That of Si–H in silicon had the wrong sign, and no metal's line was checked. In our tests on a few gas molecules, the frozen core of this PAW file for Si made Si 2p shifts about 10% larger than all-electron ΔSCF's in PySCF with bonds to F or Cl, and about 20% with bonds to O."], "members": [{"member": "Si_Hf–H_i(+1)", "note": "The Si is part of the defect itself, on no site of Si's own or sharing one, and has 5 O at 1.69 to 1.96 Å and 1 Si at 2.53 Å.", "r²SCAN": 2.64, "HSE06": 2.72, "PBEsol": 2.47}, {"member": "Si_Hf–H_i(-1)", "note": "The Si is part of the defect itself, on no site of Si's own or sharing one, and has 1 H at 1.40 Å and 3 O at 1.67 to 1.72 Å. Another Si's initial-state shift in r²SCAN is the other way, +0.31 eV against this one's -0.02.", "r²SCAN": -0.01, "HSE06": 0.03, "PBEsol": -0.02}], "agreement": {"margin": 0.1, "all methods": {"on_each_member's_sign": {"agree": 1, "disagree": 0, "too_close_to_tell": 1}, "on_each_pair's_order": {"agree": 1, "disagree": 0}}, "HSE06 against r²SCAN": {"on_each_member's_sign": {"agree": 1, "disagree": 0, "too_close_to_tell": 1}, "on_each_pair's_order": {"agree": 1, "disagree": 0}, "mean_difference": 0.06, "mean_absolute_difference_as_percent_of_the_mean_size": 4.5, "mean_absolute_difference_in_changes_between_members_as_percent_of_their_mean_size": 1.5}, "PBEsol against r²SCAN": {"on_each_member's_sign": {"agree": 1, "disagree": 0, "too_close_to_tell": 1}, "on_each_pair's_order": {"agree": 1, "disagree": 0}, "mean_difference": -0.09, "mean_absolute_difference_as_percent_of_the_mean_size": 6.8, "mean_absolute_difference_in_changes_between_members_as_percent_of_their_mean_size": 6.0}}}, {"quantity": "the O 1s shift of any O that is bonded to H, or else of the defect's own O, or else of the one whose bonds it changes most, or if our count of bonds finds none, of the one within 5.5 Å that has the largest initial-state shift, against its own site in the perfect crystal (or, if it's on none, the mean of the sites), in eV", "methods_and_checks": ["Each is a ΔSCF shift in VASP, with a whole core hole, on r²SCAN's structure in a cell of 180 sites, and is positive for a higher binding energy. A small v is a vacancy. This method missed its lab check: r²SCAN's shifts of hosts' atoms were a mean 56% off those measured for the same bonds at surfaces, at interfaces and in films, mostly too large at charged defects and too small at neutral ones, and its shifts of guests were 89% off. That of Si–H in silicon had the wrong sign, and no metal's line was checked."], "members": [{"member": "Si_Hf–H_i(+1)", "note": "The O is on or near a site of its own, 1.0 Å from the nearest part of the defect, and has 1 H at 1.00 Å, 1 Si at 1.66 Å and 1 Hf at 2.38 Å.", "r²SCAN": 1.74, "HSE06": 1.73, "PBEsol": 1.61}, {"member": "Si_Hf–H_i(-1)", "note": "The O is on or near a site of its own, 1.7 Å from the nearest part of the defect, and has 2 Si at 1.66 to 1.67 Å and 1 Hf at 2.30 Å. Another O shifts the other way, by -1.64 eV in r²SCAN.", "r²SCAN": 1.23, "HSE06": 1.22, "PBEsol": 1.15}], "agreement": {"margin": 0.1, "all methods": {"on_each_member's_sign": {"agree": 2, "disagree": 0}, "on_each_pair's_order": {"agree": 1, "disagree": 0}}, "HSE06 against r²SCAN": {"on_each_member's_sign": {"agree": 2, "disagree": 0}, "on_each_pair's_order": {"agree": 1, "disagree": 0}, "mean_difference": -0.01, "mean_absolute_difference_as_percent_of_the_mean_size": 0.7, "mean_absolute_difference_in_changes_between_members_as_percent_of_their_mean_size": 0.0}, "PBEsol against r²SCAN": {"on_each_member's_sign": {"agree": 2, "disagree": 0}, "on_each_pair's_order": {"agree": 1, "disagree": 0}, "mean_difference": -0.105, "mean_absolute_difference_as_percent_of_the_mean_size": 7.1, "mean_absolute_difference_in_changes_between_members_as_percent_of_their_mean_size": 9.8}}}]}